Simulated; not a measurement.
{"formula": "SrGe6N8", "space_group": "Imm2", "property": "phonon spectrum", "method": {"name": "harmonic phonons by finite displacements in r²SCAN", "program": "Our DFT code for the forces and phonopy 4.13 for the interpolation, with our own scripts for the force constants and sums", "known_error": "In our tests of r²SCAN, 11 of 136 crystals with a measured structure had an imaginary mode, and in 7 crystals whose lowest mode was at 20i to 73i cm⁻¹, VASP's lay within 9 cm⁻¹ of it."}, "notes": ["The force constants are from frozen waves at 5 distinct wavevectors, on a superlattice that is at least 10 Å across.", "The LO–TO splitting is from Born charges and ε∞ found by perturbation theory in our DFT code with r²SCAN.", "The optical frequencies at Γ are without the shift of the longitudinal modes.", "The zone's boundary is listed only where a wave doubles the cell.", "The dispersion's lines are in the reciprocal axes of the conventional cell, and run from Γ up to the wave that doubles the primitive cell. A point with * is interpolated, which is least sure for the lowest branches, and can make a real mode imaginary. At ζ = 0 the longitudinal modes have their shift for that direction.", "A negative frequency is an imaginary one.", "Wavevectors q are in the reciprocal axes of the conventional cell. After ≡ comes the shortest equivalent one.", "The remaining notes are on the crystal's structure and ground state.", "The gap in r²SCAN is typically 20 to 30% too narrow, by our tests."], "caution": "Some of these results are doubtful; see the notes after them.", "structure": {"cell": {"a": 8.277, "b": 9.698, "c": 5.081}, "sites": [["Sr", "2a", 0, 0, 0], ["Ge", "4d", 0, 0.3754, 0.4875], ["Ge", "8e", 0.2054, 0.3406, -0.0003], ["N", "4c", 0.1989, 0, 0.5889], ["N", "4d", 0, 0.3088, 0.1457], ["N", "8e", 0.1871, 0.3096, 0.6407]], "relaxed_in": "r²SCAN", "starting_structure": "a guess, made by putting other elements into another crystal's structure, and relaxing or resizing it with learned potentials"}, "values": {"has_imaginary_modes": true, "most_imaginary_frequency_cm-1": -32, "most_imaginary_at": "q = (0, 0, 1) ≡ (0, 1, 0)", "highest_frequency_cm-1": 923, "optical_frequencies_at_gamma_cm-1": [55, 64, 80, 168, 168, 169, 187, 189, 201, 206, 218, 221, 232, 277, 281, 283, 287, 305, 318, 330, 339, 354, 356, 401, 417, 419, 583, 608, 679, 695, 724, 730, 738, 767, 796, 798, 812, 815, 832, 834, 872, 901], "highest_longitudinal_frequency_at_gamma_cm-1": 923, "frequencies_at_zone_boundary_cm-1": {"q = (0, 0, 1) ≡ (0, 1, 0)": [-32, 72, 73, 75, 90, 125, 136, 147, 162, 168, 185, 192, 198, 233, 249, 257, 259, 261, 286, 307, 313, 319, 336, 337, 350, 368, 373, 387, 460, 575, 627, 688, 705, 719, 734, 750, 753, 771, 803, 817, 826, 866, 869, 869, 915], "q = (0, 1/2, 1/2)": [47, 59, 75, 88, 125, 133, 134, 158, 172, 176, 176, 186, 190, 218, 237, 246, 248, 255, 265, 284, 295, 319, 328, 361, 376, 382, 404, 419, 432, 585, 615, 716, 719, 720, 725, 750, 756, 776, 789, 814, 836, 850, 860, 882, 893], "q = (1/2, 1/2, 0)": [53, 69, 81, 83, 99, 121, 124, 132, 153, 166, 173, 192, 219, 225, 240, 253, 254, 277, 284, 296, 306, 330, 341, 348, 352, 358, 368, 425, 436, 591, 610, 684, 697, 740, 742, 760, 762, 779, 805, 814, 820, 846, 858, 898, 903], "q = (1/2, 0, 1/2)": [58, 64, 64, 114, 137, 139, 154, 157, 162, 174, 176, 180, 190, 197, 216, 234, 238, 271, 273, 275, 309, 323, 345, 347, 385, 388, 399, 401, 434, 590, 612, 713, 716, 722, 731, 760, 760, 765, 800, 818, 822, 847, 865, 885, 889]}, "dispersion_cm-1": {"(ζ, 0, 0)": {"ζ = 0": [0, 0, 0, 64, 80, 86, 168, 168, 169, 187, 189, 206, 206, 221, 226, 232, 277, 283, 286, 296, 305, 318, 330, 339, 354, 356, 405, 417, 419, 598, 608, 679, 695, 730, 738, 767, 796, 798, 812, 815, 831, 834, 858, 872, 901], "ζ = 1/2*": [62, 68, 72, 74, 99, 112, 123, 131, 155, 172, 192, 211, 212, 230, 235, 246, 253, 258, 282, 311, 314, 330, 333, 342, 352, 354, 377, 405, 444, 588, 616, 683, 698, 737, 741, 754, 779, 783, 804, 811, 826, 859, 863, 868, 907], "ζ = 1": [-32, 72, 73, 75, 90, 125, 136, 147, 162, 168, 185, 192, 198, 233, 249, 257, 259, 261, 286, 307, 313, 319, 336, 337, 350, 368, 373, 387, 460, 575, 627, 688, 705, 719, 734, 750, 753, 771, 803, 817, 826, 866, 869, 869, 915]}, "(0, ζ, 0)": {"ζ = 0": [0, 0, 0, 55, 80, 83, 168, 169, 175, 187, 190, 201, 206, 218, 221, 232, 281, 283, 286, 287, 305, 318, 330, 339, 356, 365, 401, 417, 455, 583, 608, 695, 700, 724, 730, 738, 767, 798, 812, 813, 832, 834, 844, 901, 923], "ζ = 1/2*": [42, 54, 61, 76, 84, 116, 130, 155, 160, 176, 180, 180, 195, 237, 245, 258, 268, 276, 281, 297, 305, 326, 332, 338, 352, 364, 390, 402, 457, 579, 617, 691, 703, 720, 732, 744, 761, 781, 808, 822, 822, 841, 859, 893, 919], "ζ = 1": [-32, 72, 73, 75, 90, 125, 136, 147, 162, 168, 185, 192, 198, 233, 249, 257, 259, 261, 286, 307, 313, 319, 336, 337, 350, 368, 373, 387, 460, 575, 627, 688, 705, 719, 734, 750, 753, 771, 803, 817, 826, 866, 869, 869, 915]}, "(0, 0, ζ)": {"ζ = 0": [0, 0, 0, 55, 64, 97, 168, 168, 176, 187, 189, 201, 206, 218, 221, 233, 277, 281, 287, 287, 307, 318, 330, 345, 354, 373, 401, 419, 421, 583, 613, 679, 724, 730, 738, 755, 796, 798, 812, 815, 832, 833, 840, 872, 901], "ζ = 1/2*": [53, 65, 67, 105, 119, 120, 157, 163, 165, 179, 184, 187, 188, 205, 215, 237, 254, 261, 263, 293, 295, 310, 350, 354, 384, 385, 399, 399, 440, 585, 615, 716, 719, 720, 727, 750, 755, 772, 803, 814, 822, 856, 860, 882, 891], "ζ = 1": [-32, 72, 73, 75, 90, 125, 136, 147, 162, 168, 185, 192, 198, 233, 249, 257, 259, 261, 286, 307, 313, 319, 336, 337, 350, 368, 373, 387, 460, 575, 627, 688, 705, 719, 734, 750, 753, 771, 803, 817, 826, 866, 869, 869, 915]}}, "density_of_states": {"bin_width_cm-1": 50, "percent_of_modes": [1, 9, 7, 11, 9, 8, 8, 7, 4, 0, 0, 2, 2, 1, 8, 7, 7, 7, 1], "percent_imaginary": "<0.1"}, "mean_frequency_cm-1": null, "zero_point_energy_meV_per_atom": null, "vibrational_entropy_J_per_K_mol_atoms": null, "isochoric_heat_capacity_J_per_K_mol_atoms": null}, "ground_state": {"method": "r²SCAN", "program": "our DFT code", "energy_above_hull_meV_per_atom": 0, "magnetic_order": "none"}, "notes_on_the_results": {"notes": ["There are imaginary modes at 1 of the 5 wavevectors that were calculated. The lowest calculated mode is 32i cm⁻¹ at the zone-boundary point q = (0, 0, 1) ≡ (0, 1, 0). It has 61% of its kinetic energy on Ge and 39% on N. N moves furthest. So the crystal would distort at 0 K, unless zero-point motion prevents it. Heat can make such a structure stable, which harmonic phonons can't show.", "The sums over the modes don't count as values, since they need every mode to be real. With every imaginary mode taken as a real one of the same size, the sums over the zone give a mean frequency of 424 cm⁻¹, a zero-point energy of 78.8 meV per atom, and at 298 K an entropy of 18.5 and a heat capacity of 17.4 J/(K·mol of atoms). The lowest gap in the spectrum runs from 460 to 575 cm⁻¹."]}, "run_times": {"this_property": ["Our DFT code, r²SCAN single point (15 atoms, 128 k-points): 23 s on 4 vCPUs (AMD EPYC).", "Our DFT code, r²SCAN single point, 112 runs: from 8 s (15 atoms, 128 k-points) to 27 s (30 atoms, 64 k-points) on 16 vCPUs (AMD EPYC), summing to 37 min.", "Our DFT code, r²SCAN DFPT permittivity and Born charges with their ground state (15 atoms, 45 k-points, further k-points of its own for the field's response): 16 s on 16 vCPUs (AMD EPYC).", "phonopy, phonon spectrum and thermal properties from given force constants (15 atoms): 4 s on 4 vCPUs (AMD EPYC).", "phonopy, phonon density of states from given force constants (15 atoms): 3 s on 4 vCPUs (AMD EPYC).", "phonopy, phonon dispersion from given force constants (15 atoms): 2 s on 4 vCPUs (AMD EPYC).", "Together these used 9.9 vCPU-hours."]}}